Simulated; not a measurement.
{"series": "Paramagnetic pairs with a vacancy of Ga in β-Ga₂O₃, at the charge +1", "what_changes": "its partner (a small v is a vacancy)", "about": "These values are gathered from the members' own records, and the series may have further members that aren't given here. A pair of members is compared in the methods that have both. The methods disagree on it if two put it in opposite orders, each by more than any stated margin, and it's otherwise too close to tell if one is within that margin. Signs are counted likewise. A percentage is null where the mean size is within the margin. Agreement between methods doesn't show that they're right.", "quantities": [{"quantity": "the principal hyperfine coupling of ⁶⁹Ga, for the shell and along the axis where it's largest in HSE06, in MHz", "methods_and_checks": ["These are calculated by DFT in VASP, in HSE06, a dielectric-dependent PBE0, r²SCAN and PBEsol, all at HSE06's static structure, with no spin–orbit coupling. Even in the hybrids, a small isotropic part can be off by tens of per cent or more for that reason, as each record's tests on radicals show. Each cell has one k-point. For the same spin density a coupling goes as 1/S. Against measured couplings, HSE06's median error in size was 7% for nuclei other than transition-metal guests' own, which passed our check, and 39% for those, which missed it: d³ and d⁵ ions were too small, and the d⁷ and d⁸ ions of Co, Ni and Cu too large."], "members": [{"member": "F_O, S = 3/2", "note": "on site 1 of Ga's 2 kinds (4 O at a mean 1.84 Å in the crystal) and site 1 of O's 3 kinds (3 Ga at a mean 1.91 Å in the crystal); another state is close", "HSE06": -33.8, "DD-PBE0": -33.6, "r²SCAN": -35.5, "PBEsol": -32.7}, {"member": "Ti_Ga, S = 1/2", "note": "on site 1 of Ga's 2 kinds (4 O at a mean 1.84 Å in the crystal) and site 1 of Ga's 2 kinds (4 O at a mean 1.84 Å in the crystal); another state is close; has opposed spins", "HSE06": -83.0}]}, {"quantity": "the principal hyperfine coupling of ¹⁷O, for the shell and along the axis where it's largest in HSE06, in MHz", "methods_and_checks": ["These are calculated by DFT in VASP, in HSE06, a dielectric-dependent PBE0, r²SCAN and PBEsol, all at HSE06's static structure, with no spin–orbit coupling. Even in the hybrids, a small isotropic part can be off by tens of per cent or more for that reason, as each record's tests on radicals show. Each cell has one k-point. For the same spin density a coupling goes as 1/S. Against measured couplings, HSE06's median error in size was 7% for nuclei other than transition-metal guests' own, which passed our check, and 39% for those, which missed it: d³ and d⁵ ions were too small, and the d⁷ and d⁸ ions of Co, Ni and Cu too large."], "members": [{"member": "F_O, S = 3/2", "note": "on site 1 of Ga's 2 kinds (4 O at a mean 1.84 Å in the crystal) and site 1 of O's 3 kinds (3 Ga at a mean 1.91 Å in the crystal); another state is close", "HSE06": -106.0, "DD-PBE0": -107.0, "r²SCAN": -118.0, "PBEsol": -79.0}, {"member": "Ti_Ga, S = 1/2", "note": "on site 1 of Ga's 2 kinds (4 O at a mean 1.84 Å in the crystal) and site 1 of Ga's 2 kinds (4 O at a mean 1.84 Å in the crystal); another state is close; has opposed spins", "HSE06": -316.0}]}]}